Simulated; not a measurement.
{"material": "P3₁21 Se(10-10) on C2/c Nb₂O₅(001)", "family": "junctions of semiconductors and insulators", "design": {"substrate": "Nb2O5", "film": "Se", "fit": 1}, "method": "One abrupt interface between two stoichiometric slabs in vacuum, at 0 K, with the film strained to the substrate. Indices are on the axes of each space group's standard setting. Each crystal was relaxed beforehand in r²SCAN+rVV10 in VASP. The learned potential PET-MAD ranked its faces and endings, and with D3 chose the arrangement, and but for magnetic metals and some other magnets set the film's thinning and inner displacements and each slab's far face, which DFT holds as they are. r²SCAN+rVV10 in our DFT code (PAW, 480 eV, dipole correction) relaxed up to 6 Å on each side of the interface, and the same atoms of each slab alone, for up to three pairs of endings. The values are those of the pair with the highest work of separation less the cost of its two cuts, which is the potential's less what the bare slabs gain in DFT. Band edges are those of the unstrained bulk crystals in HSE06, plus any spin–orbit shift from r²SCAN in VASP, lined up by the atoms' potentials in each slab's middle, and followed to the interface along any field there.", "check_against_measurements": {"summary": "The valence offsets were compared with published measurements on 103 pairs, whatever face was measured, and the conduction offsets on 40, many of them derived from measured gaps. They were 0.91 and 0.93 eV off (root mean square). Half of the valence offsets were within 0.38 eV, but 19 missed by over 1 eV, and the worst by 3.9 eV. Sorted afterwards, those with a face that is said to be made neutral by a partly filled plane, or with a warning of a field, did no better than predicting no change, and those with a gap of over 6 eV were about 1.2 eV off. The work and the dipole are unchecked. About a fifth of the library was added after this comparison: most of its magnets, ordered alloys and semimetals, every crystal of over 24 atoms, and those with Pr, Nd or a noble gas.", "properties": {"valence offset": {"bar": "missed, with a mean error in a change of 0.92 eV, against a bar of 0.35 and 1.76 for predicting no change", "least_change_taken_as_resolved": "0.95 eV"}, "conduction offset": {"bar": "missed, with a mean error in a change of 0.70 eV, against a bar of 0.35 and 1.42 for predicting no change", "least_change_taken_as_resolved": "0.95 eV"}}}, "known_limit": "Our DFT code often warns that a k-mesh, which is shifted off Γ, lacks the crystal's symmetry. For 107 bulk crystals with that warning, the HSE06 gaps were within 0.1 eV of VASP's. Its effect on the slabs is untested.", "warnings": ["Nothing tests how far the two crystals would react in time, or whether this interface could be grown. Other faces, endings or oxygen contents can give very different values."], "caution": "Some of these results are doubtful; see the notes after them.", "substrate": {"formula": "Nb2O5", "space_group": "C2/c", "lattice_lengths_A": [12.77, 4.868, 5.545], "face": "(001)", "cells_in_the_ending": 1, "outer_planes_before_relaxing": "O, O at 0.9 Å, Nb₂O at 1.5 Å, O at 2.2 Å", "on_the_relaxed_bare_face": "each element's outermost atom lies at a depth of 0.0 Å for O and 1.4 Å for Nb", "hse06_gap_eV": 4.11, "r2scan_rvv10_gap_without_spin_orbit_coupling_eV": 3.09, "spin_orbit_coupling_included": true, "bare_ionisation_energy_eV": 8.95, "bare_electron_affinity_eV": 4.84}, "film": {"formula": "Se", "space_group": "P3_121", "lattice_lengths_A": [4.312, 4.312, 5.031], "face": "(10-10)", "cells_in_the_ending": 1, "outer_planes_before_relaxing": "Se, Se at 0.9 Å, Se at 1.7 Å", "note": "The lattice lengths are the unstrained crystal's, and the bare levels the strained film's.", "hse06_gap_eV": 1.57, "r2scan_rvv10_gap_without_spin_orbit_coupling_eV": 1.09, "spin_orbit_coupling_included": true, "bare_ionisation_energy_eV": 5.33, "bare_electron_affinity_eV": 3.76}, "fit": "3 cells of Se(10-10) on 2 of Nb₂O₅(001), with [0001] along [010], in 62.2 Å² and 152 atoms; the film is strained by −1.3% and −3.2% in the plane and +3.0% along its normal", "values": {"valence_offset_eV": 3.16, "conduction_offset_eV": 0.63, "work_of_separation_J_per_m2": 0.29, "shortest_distance_across_A": 2.78, "interface_dipole_eV": -0.45, "alignment": "staggered (type II), with the lower conduction edge in Nb₂O₅ and the higher valence edge in Se"}, "standard_errors": {}, "definitions": {"valence_offset_eV": "The film's valence edge less the substrate's.", "conduction_offset_eV": "The film's conduction edge less the substrate's.", "work_of_separation_J_per_m2": "The energy to part the interface into two relaxed slabs, with the film still strained.", "shortest_distance_across_A": "The shortest distance between an atom of the substrate and one of the film.", "interface_dipole_eV": "How far joining raises the film's levels against the substrate's, from where a common vacuum level puts them."}, "search": ["the learned potential PET-MAD, with D3's dispersion, relaxed 32 placings, and has a work of separation of 0.35 J/m² for this one", "Nb₂O₅ ends, before relaxing and in one cell of its face, in O, O at 0.9 Å, Nb₂O at 1.5 Å, O at 2.2 Å", "Se ends, before relaxing and in one cell of its face, in Se, Se at 0.9 Å, Se at 1.7 Å", "Se is chiral, and the search may have laid it in either hand"], "other_endings": [], "bonding": "shortest distance across 2.78 Å (Se–O, the film's atom first); contacts within 1.17 times their covalent radii and 0.7 Å of both atoms' shortest: Se–Nb 1.6 per nm² at 3.09 Å", "structure": {"cell_A": [[4.868, 0.0, 0.0], [0.0, 12.77, 0.0], [0.0, 0.0, 56.0]], "symbols": "O O Nb O Nb O O O O Nb O Nb O O O O Nb O Nb O O O O Nb O Nb O O O O Nb O Nb O O O O Nb O Nb O O O O Nb O Nb O O O O Nb O Nb O O O O Nb O Nb O O O O Nb O Nb O O O O Nb O Nb O O O O Nb O Nb O O O O Nb O Nb O O O O Nb O Nb O O Se Se Se Se Se Se Se Se Se Se Se Se Se Se Se Se Se Se Se Se Se Se Se Se Se Se Se Se Se Se Se Se Se Se Se Se Se Se Se Se Se Se Se Se Se Se Se Se Se Se Se Se Se Se", "substrate_atoms": 98, "positions_from_the_learned_potential_A": [[4.67, 0.32, 6.82], [2.28, 1.42, 7.77], [3.74, 0.07, 8.22], [0.84, 4.54, 7.98], [1.22, 2.75, 8.57], [4.51, 1.91, 9.12], [2.74, 5.8, 9.53], [2.13, 3.0, 10.07], [2.75, 0.4, 10.48], [3.68, 5.74, 11.09], [4.37, 3.96, 11.06], [3.68, 2.14, 11.15], [0.35, 1.17, 11.78], [2.15, 5.05, 12.29], [2.71, 2.17, 12.65], [4.52, 6.04, 13.16], [1.18, 5.02, 13.81], [0.49, 3.24, 13.81], [1.18, 1.46, 13.82], [4.52, 0.44, 14.47], [2.71, 4.31, 14.98], [2.16, 1.45, 15.33], [0.35, 5.32, 15.84], [3.69, 4.3, 16.49], [4.38, 2.52, 16.49], [3.69, 0.74, 16.49], [2.79, 6.1, 17.14], [2.16, 3.59, 17.65], [2.71, 0.73, 18.01], [4.52, 4.6, 18.52], [1.18, 3.58, 19.16], [0.49, 1.8, 19.17], [1.18, 0.02, 19.17], [2.08, 5.38, 19.82], [2.75, 2.85, 20.25], [2.16, 12.74, 20.7], [0.36, 3.87, 21.19], [3.68, 2.9, 21.76], [4.38, 1.08, 21.9], [1.25, 5.71, 21.86], [2.76, 4.63, 22.47], [2.1, 2.03, 22.81], [0.31, 5.61, 23.43], [4.45, 3.11, 23.81], [1.18, 2.29, 24.31], [0.81, 0.54, 24.95], [3.66, 4.97, 24.62], [2.2, 3.63, 25.12], [4.54, 4.78, 26.1], [2.24, 6.71, 6.82], [4.71, 7.81, 7.77], [1.3, 6.46, 8.22], [3.27, 10.93, 7.98], [3.66, 9.13, 8.57], [2.08, 8.3, 9.12], [0.31, 12.18, 9.53], [4.56, 9.39, 10.07], [0.32, 6.79, 10.48], [1.25, 12.12, 11.09], [1.93, 10.35, 11.06], [1.25, 8.52, 11.15], [2.78, 7.55, 11.78], [4.59, 11.44, 12.29], [0.28, 8.55, 12.65], [2.08, 12.43, 13.16], [3.61, 11.41, 13.81], [2.92, 9.63, 13.81], [3.61, 7.84, 13.82], [2.08, 6.82, 14.47], [0.28, 10.7, 14.98], [4.59, 7.83, 15.33], [2.79, 11.71, 15.84], [1.26, 10.69, 16.49], [1.95, 8.91, 16.49], [1.26, 7.12, 16.49], [0.35, 12.49, 17.14], [4.59, 9.98, 17.65], [0.28, 7.11, 18.01], [2.08, 10.99, 18.52], [3.61, 9.97, 19.16], [2.92, 8.19, 19.17], [3.61, 6.4, 19.17], [4.52, 11.77, 19.82], [0.29, 9.24, 20.34], [4.58, 6.37, 20.71], [2.8, 10.24, 21.22], [1.25, 9.3, 21.85], [1.93, 7.47, 21.93], [3.7, 12.08, 21.87], [0.36, 11.04, 22.51], [4.62, 8.46, 23.06], [2.77, 12.05, 23.44], [2.15, 9.54, 23.93], [3.69, 8.7, 24.55], [3.12, 6.81, 24.82], [1.33, 11.41, 24.72], [4.73, 10.17, 25.19], [2.24, 11.27, 26.18], [3.68, 4.92, 49.18], [2.03, 6.37, 48.36], [0.41, 4.91, 47.43], [3.52, 7.03, 45.2], [1.88, 4.22, 44.31], [0.24, 7.0, 43.44], [3.5, 4.87, 41.36], [1.88, 6.35, 40.47], [0.24, 4.87, 39.6], [3.5, 7.0, 37.51], [1.88, 4.22, 36.62], [0.24, 7.0, 35.75], [3.5, 4.87, 33.67], [1.88, 6.36, 32.74], [0.22, 4.94, 31.9], [4.2, 7.25, 28.43], [1.44, 4.05, 28.29], [0.95, 7.12, 26.73], [3.68, 0.66, 49.18], [2.03, 2.11, 48.36], [0.41, 0.65, 47.43], [3.52, 2.77, 45.2], [1.88, 12.74, 44.31], [0.24, 2.75, 43.44], [3.5, 0.62, 41.36], [1.88, 2.09, 40.47], [0.24, 0.62, 39.6], [3.5, 2.74, 37.51], [1.88, 12.74, 36.62], [0.24, 2.75, 35.75], [3.5, 0.62, 33.67], [1.85, 2.1, 32.86], [0.21, 0.67, 31.9], [3.05, 3.1, 29.7], [1.79, 0.04, 29.07], [4.68, 2.37, 28.16], [3.68, 9.18, 49.18], [2.03, 10.62, 48.36], [0.41, 9.17, 47.43], [3.52, 11.28, 45.2], [1.88, 8.48, 44.31], [0.24, 11.26, 43.44], [3.5, 9.13, 41.36], [1.88, 10.61, 40.47], [0.24, 9.13, 39.6], [3.5, 11.26, 37.51], [1.88, 8.48, 36.62], [0.24, 11.26, 35.75], [3.5, 9.13, 33.67], [1.86, 10.61, 32.8], [0.24, 9.13, 31.93], [3.43, 11.3, 29.86], [2.58, 8.68, 27.46], [0.16, 11.38, 28.16]], "relaxed_positions_A": [[4.67, 0.32, 6.82], [2.28, 1.42, 7.77], [3.74, 0.07, 8.22], [0.84, 4.54, 7.98], [1.22, 2.75, 8.57], [4.51, 1.91, 9.12], [2.74, 5.8, 9.53], [2.13, 3.0, 10.07], [2.75, 0.4, 10.48], [3.68, 5.74, 11.09], [4.37, 3.96, 11.06], [3.68, 2.14, 11.15], [0.35, 1.17, 11.78], [2.15, 5.05, 12.29], [2.71, 2.17, 12.65], [4.52, 6.04, 13.16], [1.18, 5.02, 13.81], [0.49, 3.24, 13.81], [1.18, 1.46, 13.82], [4.52, 0.44, 14.47], [2.71, 4.31, 14.98], [2.16, 1.45, 15.33], [0.35, 5.32, 15.84], [3.69, 4.3, 16.49], [4.38, 2.52, 16.49], [3.69, 0.74, 16.49], [2.79, 6.1, 17.14], [2.16, 3.59, 17.65], [2.71, 0.73, 18.01], [4.52, 4.6, 18.52], [1.18, 3.58, 19.16], [0.49, 1.8, 19.17], [1.18, 0.02, 19.17], [2.08, 5.38, 19.82], [2.74, 2.85, 20.26], [2.16, 12.76, 20.68], [0.36, 3.87, 21.18], [3.69, 2.87, 21.78], [4.39, 1.07, 21.88], [1.26, 5.69, 21.87], [2.76, 4.63, 22.45], [2.11, 2.04, 22.85], [0.31, 5.61, 23.41], [4.46, 3.11, 23.8], [1.18, 2.3, 24.35], [0.82, 0.53, 24.97], [3.65, 4.96, 24.64], [2.21, 3.64, 25.13], [4.58, 4.78, 26.07], [2.24, 6.71, 6.82], [4.71, 7.81, 7.77], [1.3, 6.46, 8.22], [3.27, 10.93, 7.98], [3.66, 9.13, 8.57], [2.08, 8.3, 9.12], [0.31, 12.18, 9.53], [4.56, 9.39, 10.07], [0.32, 6.79, 10.48], [1.25, 12.12, 11.09], [1.93, 10.35, 11.06], [1.25, 8.52, 11.15], [2.78, 7.55, 11.78], [4.59, 11.44, 12.29], [0.28, 8.55, 12.65], [2.08, 12.43, 13.16], [3.61, 11.41, 13.81], [2.92, 9.63, 13.81], [3.61, 7.84, 13.82], [2.08, 6.82, 14.47], [0.28, 10.7, 14.98], [4.59, 7.83, 15.33], [2.79, 11.71, 15.84], [1.26, 10.69, 16.49], [1.95, 8.91, 16.49], [1.26, 7.12, 16.49], [0.35, 12.49, 17.14], [4.59, 9.98, 17.65], [0.28, 7.11, 18.01], [2.08, 10.99, 18.52], [3.61, 9.97, 19.16], [2.92, 8.19, 19.17], [3.61, 6.4, 19.17], [4.52, 11.77, 19.82], [0.28, 9.24, 20.34], [4.59, 6.38, 20.69], [2.79, 10.25, 21.2], [1.25, 9.28, 21.85], [1.95, 7.47, 21.89], [3.71, 12.06, 21.87], [0.35, 11.04, 22.49], [4.64, 8.46, 23.05], [2.76, 12.05, 23.43], [2.15, 9.54, 23.88], [3.68, 8.7, 24.54], [3.15, 6.82, 24.8], [1.32, 11.41, 24.73], [4.73, 10.15, 25.17], [2.28, 11.21, 26.14], [3.66, 4.96, 49.18], [2.01, 6.4, 48.36], [0.39, 4.94, 47.43], [3.5, 7.06, 45.2], [1.86, 4.26, 44.31], [0.22, 7.04, 43.44], [3.47, 4.91, 41.36], [1.86, 6.39, 40.47], [0.22, 4.91, 39.6], [3.47, 7.04, 37.51], [1.86, 4.26, 36.62], [0.22, 7.04, 35.75], [3.47, 4.91, 33.67], [1.86, 6.4, 32.78], [0.19, 4.98, 31.89], [4.27, 7.25, 28.43], [1.56, 4.03, 28.45], [1.02, 7.13, 26.75], [3.66, 0.7, 49.18], [2.01, 2.14, 48.36], [0.39, 0.69, 47.43], [3.5, 2.81, 45.2], [1.86, 12.77, 44.31], [0.22, 2.78, 43.44], [3.47, 0.65, 41.36], [1.86, 2.13, 40.47], [0.22, 0.65, 39.6], [3.47, 2.78, 37.51], [1.86, 12.77, 36.62], [0.22, 2.78, 35.75], [3.47, 0.65, 33.67], [1.83, 2.16, 32.85], [0.2, 0.7, 31.91], [3.17, 2.95, 29.78], [1.83, -0.01, 29.11], [4.79, 2.36, 28.18], [3.66, 9.21, 49.18], [2.01, 10.66, 48.36], [0.39, 9.2, 47.43], [3.5, 11.32, 45.2], [1.86, 8.52, 44.31], [0.22, 11.3, 43.44], [3.47, 9.16, 41.36], [1.86, 10.64, 40.47], [0.22, 9.17, 39.6], [3.47, 11.29, 37.51], [1.86, 8.52, 36.62], [0.22, 11.3, 35.75], [3.47, 9.16, 33.67], [1.83, 10.65, 32.8], [0.22, 9.13, 31.94], [3.45, 11.25, 29.95], [2.67, 8.7, 27.45], [0.19, 11.31, 28.23]], "largest_force_eV_per_A": 0.054}, "notes_on_the_results": {"warnings": ["The joined cell has rearranged, moving an atom of Se in Se by 1.7 Å, and another search could end elsewhere."]}, "run_times": ["structure search with the learned potential PET-MAD and D3 (152 atoms): 424 s on 16 vCPUs (AMD EPYC).", "r²SCAN+rVV10 potentials and edges of a bulk crystal in our DFT code, 2 runs (3 to 14 atoms): 8 to 14 s each on 16 vCPUs (Intel Xeon).", "HSE06 band edges of a bulk crystal in our DFT code, 2 runs (3 to 14 atoms): 12 to 19 s each on 16 vCPUs (AMD EPYC, Intel Xeon).", "r²SCAN+rVV10 relaxation of a slab in our DFT code, 3 runs (54 to 152 atoms): 55 to 648 s each on 16 vCPUs (AMD EPYC).", "r²SCAN+rVV10 single point of a slab in our DFT code, 3 runs (54 to 152 atoms): 43 to 247 s each on 16 vCPUs (AMD EPYC)."]}